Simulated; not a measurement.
{"series": "Wet etching by H₃O⁺ (hydrolysis), with 4 further water molecules: Si–NHSiH₃, with NH₂ or F on the centre", "what_changes": "the number of F groups on the centre", "about": "These values are gathered from the members' own records, and the series may have further members that aren't given here. A pair of members is compared in the methods that have both. The methods disagree on it if two put it in opposite orders, each by more than any stated margin, and it's otherwise too close to tell if one is within that margin. Signs are counted likewise. A percentage is null where the mean size is within the margin. Agreement between methods doesn't show that they're right.", "quantities": [{"quantity": "the free-energy barrier at 25 °C, in kJ/mol, as the largest rise from the separate reactants, their complex or an intermediate", "methods_and_checks": ["Each cluster is a free molecule, whose name gives the bond that breaks after a dash, or as atoms 1 and 2 of its SMILES, and one step's rate isn't a film's etch rate. The functionals' values are def2-TZVPD single points by PySCF 2.15.1, in SMD water unless another continuum is named, on B3LYP-D4's structures, which a learned potential proposed, and with B3LYP-D4's vibrations. Any CCSD(T) is Psi4 1.11's DLPNO, with MP2's correction to the basis limit and ωB97M-V's solvation. The separate reactants are the cluster alone, and the etchant with its waters, each at 1 mol/L but for water, which is pure. Every method's barrier is along the path whose top is the lowest found by ωB97M-V, though it may start from a minimum beside that path, and every method's highest free energy is on that same path, which needn't be the lowest by the other methods. These calculations missed their check against measurements. ωB97M-V's barriers are 13 kJ/mol (17%) off on average for molecules in water, and order 49 of 53 clearly different pairs rightly, but its differences are about as far off as the measured ones are large. Against films' etch rates it's 27 kJ/mol (30%) off for Si, Ge and their compounds, and 44 (54%) too low for metals' oxides. It orders only 24 of 35 clear pairs of films rightly, and wrongly makes nitride faster than silica in dilute HF, and Ge slower than Si in H₂O₂.", "Water's own path also runs in such a bath, so a barrier above water's doesn't mean that this etchant slows the step.", {"for": ["SiF₃–NHSiH₃"], "about": "H₃O⁺ has to stay beside the bond, and one of its own few waters attacks, so its barrier is probably higher than in a bath. "}]}, {"quantity": "the path's highest free energy above the separate reactants at 25 °C, in kJ/mol", "methods_and_checks": ["Each cluster is a free molecule, whose name gives the bond that breaks after a dash, or as atoms 1 and 2 of its SMILES, and one step's rate isn't a film's etch rate. The functionals' values are def2-TZVPD single points by PySCF 2.15.1, in SMD water unless another continuum is named, on B3LYP-D4's structures, which a learned potential proposed, and with B3LYP-D4's vibrations. Any CCSD(T) is Psi4 1.11's DLPNO, with MP2's correction to the basis limit and ωB97M-V's solvation. The separate reactants are the cluster alone, and the etchant with its waters, each at 1 mol/L but for water, which is pure. Every method's barrier is along the path whose top is the lowest found by ωB97M-V, though it may start from a minimum beside that path, and every method's highest free energy is on that same path, which needn't be the lowest by the other methods. These calculations missed their check against measurements. ωB97M-V's barriers are 13 kJ/mol (17%) off on average for molecules in water, and order 49 of 53 clearly different pairs rightly, but its differences are about as far off as the measured ones are large. Against films' etch rates it's 27 kJ/mol (30%) off for Si, Ge and their compounds, and 44 (54%) too low for metals' oxides. It orders only 24 of 35 clear pairs of films rightly, and wrongly makes nitride faster than silica in dilute HF, and Ge slower than Si in H₂O₂.", "Water's own path also runs in such a bath, so a barrier above water's doesn't mean that this etchant slows the step.", {"for": ["SiF₃–NHSiH₃"], "about": "H₃O⁺ has to stay beside the bond, and one of its own few waters attacks, so its barrier is probably higher than in a bath. "}], "members": [{"member": "Si(NH₂)₂F–NHSiH₃", "ωB97M-V": 12.9, "PBE0-D3(BJ)": 15.4, "r²SCAN-D4": 13.5, "LC-ωPBE-D3(BJ)": 14.8, "ωB97M-V in C-PCM": 13.1}, {"member": "SiF₃–NHSiH₃", "ωB97M-V": 38.3, "PBE0-D3(BJ)": 41.2, "r²SCAN-D4": 37.0, "LC-ωPBE-D3(BJ)": 39.3, "ωB97M-V in C-PCM": 58.7}], "agreement": {"margin": 4.0, "all methods": {"on_each_member's_sign": {"agree": 2, "disagree": 0}, "on_each_pair's_order": {"agree": 1, "disagree": 0}}, "PBE0-D3(BJ) against ωB97M-V": {"on_each_member's_sign": {"agree": 2, "disagree": 0}, "on_each_pair's_order": {"agree": 1, "disagree": 0}, "mean_difference": 2.7, "mean_absolute_difference_as_percent_of_the_mean_size": 10.5, "mean_absolute_difference_in_changes_between_members_as_percent_of_their_mean_size": 1.6}, "r²SCAN-D4 against ωB97M-V": {"on_each_member's_sign": {"agree": 2, "disagree": 0}, "on_each_pair's_order": {"agree": 1, "disagree": 0}, "mean_difference": -0.35, "mean_absolute_difference_as_percent_of_the_mean_size": 3.7, "mean_absolute_difference_in_changes_between_members_as_percent_of_their_mean_size": 7.5}, "LC-ωPBE-D3(BJ) against ωB97M-V": {"on_each_member's_sign": {"agree": 2, "disagree": 0}, "on_each_pair's_order": {"agree": 1, "disagree": 0}, "mean_difference": 1.45, "mean_absolute_difference_as_percent_of_the_mean_size": 5.7, "mean_absolute_difference_in_changes_between_members_as_percent_of_their_mean_size": 3.5}, "ωB97M-V in C-PCM against ωB97M-V": {"on_each_member's_sign": {"agree": 2, "disagree": 0}, "on_each_pair's_order": {"agree": 1, "disagree": 0}, "mean_difference": 10.3, "mean_absolute_difference_as_percent_of_the_mean_size": 40.2, "mean_absolute_difference_in_changes_between_members_as_percent_of_their_mean_size": 79.5}}}]}